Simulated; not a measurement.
{"series": "Al clusters on bare TiC(100)", "what_changes": "the number of atoms", "about": "These values are gathered from the members' own records, and the series may have further members that aren't given here. A pair of members is compared in the methods that have both. The methods disagree on it if two put it in opposite orders, each by more than any stated margin, and it's otherwise too close to tell if one is within that margin. Signs are counted likewise. A percentage is null where the mean size is within the margin. Agreement between methods doesn't show that they're right.", "quantities": [{"quantity": "binding of the last atom, against a lone adatom, in eV", "methods_and_checks": ["Slab DFT in our DFT code, on the lowest flat and heaped clusters that a search with learned potentials and DFT found. Each semilocal method relaxed those, and any hybrid's or VASP's values are single points. A positive binding is a gain. One that breaks or much stretches a bond of the slab counts as reacted, and is used only where no other was found, or where most clusters react. A cluster is heaped if an atom sits on top of others, or stands over 1.2 Å above one and clearly further from the slab, so an upright one counts. Any other is called flat, and can be tilted, puckered or even three-dimensional. Either may be a saddle. This method missed our own marks against measurements. In r²SCAN+rVV10, dimers' binding on metals had a median error of 47% (0.09 eV; always guessing the measured median gives 34%), too strong in 6 of 14, with the right sign in 10 of 11 changes over 0.1 eV. Lone atoms' binding, nearly all on metals, had a median error of 26% (0.53 eV; always guessing the measured median gives 15%), too strong in 21 of 26, with the right sign in 48 of 62 changes over 0.1 eV. Whether the flat cluster of six is the lower gave the observed wetting in 50 of 59 pairs, and wrongly said 'wets' in 9 and 'does not wet' in 0, while guessing that metals alone are wetted gets 50. No nitride, silica or passivated face was among these. The search can miss a form's lowest cluster, and the slab, its mesh or a sheet's cell can be too small. A search of twice the effort from another seed, on 25 random pairs whose surface mostly stays intact, ended over 0.1 eV lower for 8 of 129 structures and as much higher for 1 (by at most 1.2 eV, or 11% of that one's binding against free atoms). It found 6 forms that the first hadn't, and missed 3. With a denser mesh (and a metal one layer thicker) or a wider sheet, the binding per atom of 12 clusters of four against free atoms moved by at most 0.09 eV (2%). Heaped less flat moved by at most 0.11 eV (10% of its mean size), but for one case whose new search missed the lowest heap, by 2.0 eV."], "members": [{"member": "2 atoms", "r²SCAN+rVV10": 0.5, "RPBE": 0.35, "PBEsol": 0.46}, {"member": "3 atoms", "r²SCAN+rVV10": 0.98, "RPBE": 0.88, "PBEsol": 1.07}, {"member": "4 atoms", "r²SCAN+rVV10": 2.06, "RPBE": 1.87, "PBEsol": 2.09}, {"member": "5 atoms", "note": "Its own record lists doubts.", "r²SCAN+rVV10": 0.66, "RPBE": 0.68, "PBEsol": 0.76}, {"member": "6 atoms", "note": "Its own record lists doubts.", "r²SCAN+rVV10": 1.67, "RPBE": 1.52, "PBEsol": 1.65}], "agreement": {"margin": 0.05, "all methods": {"on_each_member's_sign": {"agree": 5, "disagree": 0}, "on_each_pair's_order": {"agree": 10, "disagree": 0}}, "RPBE against r²SCAN+rVV10": {"on_each_member's_sign": {"agree": 5, "disagree": 0}, "on_each_pair's_order": {"agree": 10, "disagree": 0}, "mean_difference": -0.114, "mean_absolute_difference_as_percent_of_the_mean_size": 10.4, "mean_absolute_difference_in_changes_between_members_as_percent_of_their_mean_size": 11.4}, "PBEsol against r²SCAN+rVV10": {"on_each_member's_sign": {"agree": 5, "disagree": 0}, "on_each_pair's_order": {"agree": 10, "disagree": 0}, "mean_difference": 0.032, "mean_absolute_difference_as_percent_of_the_mean_size": 4.8, "mean_absolute_difference_in_changes_between_members_as_percent_of_their_mean_size": 9.4}}}, {"quantity": "energy per atom over the bulk metal, in eV", "methods_and_checks": ["Slab DFT in our DFT code, on the lowest flat and heaped clusters that a search with learned potentials and DFT found. Each semilocal method relaxed those, and any hybrid's or VASP's values are single points. A positive binding is a gain. One that breaks or much stretches a bond of the slab counts as reacted, and is used only where no other was found, or where most clusters react. A cluster is heaped if an atom sits on top of others, or stands over 1.2 Å above one and clearly further from the slab, so an upright one counts. Any other is called flat, and can be tilted, puckered or even three-dimensional. Either may be a saddle. This method missed our own marks against measurements. In r²SCAN+rVV10, dimers' binding on metals had a median error of 47% (0.09 eV; always guessing the measured median gives 34%), too strong in 6 of 14, with the right sign in 10 of 11 changes over 0.1 eV. Lone atoms' binding, nearly all on metals, had a median error of 26% (0.53 eV; always guessing the measured median gives 15%), too strong in 21 of 26, with the right sign in 48 of 62 changes over 0.1 eV. Whether the flat cluster of six is the lower gave the observed wetting in 50 of 59 pairs, and wrongly said 'wets' in 9 and 'does not wet' in 0, while guessing that metals alone are wetted gets 50. No nitride, silica or passivated face was among these. The search can miss a form's lowest cluster, and the slab, its mesh or a sheet's cell can be too small. A search of twice the effort from another seed, on 25 random pairs whose surface mostly stays intact, ended over 0.1 eV lower for 8 of 129 structures and as much higher for 1 (by at most 1.2 eV, or 11% of that one's binding against free atoms). It found 6 forms that the first hadn't, and missed 3. With a denser mesh (and a metal one layer thicker) or a wider sheet, the binding per atom of 12 clusters of four against free atoms moved by at most 0.09 eV (2%). Heaped less flat moved by at most 0.11 eV (10% of its mean size), but for one case whose new search missed the lowest heap, by 2.0 eV."], "members": [{"member": "2 atoms", "r²SCAN+rVV10": 0.61, "RPBE": 0.72, "PBEsol": 0.67}, {"member": "3 atoms", "r²SCAN+rVV10": 0.37, "RPBE": 0.48, "PBEsol": 0.39}, {"member": "4 atoms", "r²SCAN+rVV10": -0.02, "RPBE": 0.12, "PBEsol": 0.0}, {"member": "5 atoms", "note": "Its own record lists doubts.", "r²SCAN+rVV10": 0.02, "RPBE": 0.14, "PBEsol": 0.03}, {"member": "6 atoms", "note": "Its own record lists doubts.", "r²SCAN+rVV10": -0.11, "RPBE": 0.01, "PBEsol": -0.1}], "agreement": {"margin": 0.04, "all methods": {"on_each_member's_sign": {"agree": 2, "disagree": 0, "too_close_to_tell": 3}, "on_each_pair's_order": {"agree": 9, "disagree": 0, "too_close_to_tell": 1}}, "RPBE against r²SCAN+rVV10": {"on_each_member's_sign": {"agree": 2, "disagree": 0, "too_close_to_tell": 3}, "on_each_pair's_order": {"agree": 9, "disagree": 0, "too_close_to_tell": 1}, "mean_difference": 0.12, "mean_absolute_difference_as_percent_of_the_mean_size": 53.1, "mean_absolute_difference_in_changes_between_members_as_percent_of_their_mean_size": 3.8}, "PBEsol against r²SCAN+rVV10": {"on_each_member's_sign": {"agree": 3, "disagree": 0, "too_close_to_tell": 2}, "on_each_pair's_order": {"agree": 9, "disagree": 0, "too_close_to_tell": 1}, "mean_difference": 0.024, "mean_absolute_difference_as_percent_of_the_mean_size": 10.6, "mean_absolute_difference_in_changes_between_members_as_percent_of_their_mean_size": 6.0}}}, {"quantity": "heaped less flat, for the whole cluster (positive if flat is lower), in eV", "methods_and_checks": ["Slab DFT in our DFT code, on the lowest flat and heaped clusters that a search with learned potentials and DFT found. Each semilocal method relaxed those, and any hybrid's or VASP's values are single points. A positive binding is a gain. One that breaks or much stretches a bond of the slab counts as reacted, and is used only where no other was found, or where most clusters react. A cluster is heaped if an atom sits on top of others, or stands over 1.2 Å above one and clearly further from the slab, so an upright one counts. Any other is called flat, and can be tilted, puckered or even three-dimensional. Either may be a saddle. This method missed our own marks against measurements. In r²SCAN+rVV10, dimers' binding on metals had a median error of 47% (0.09 eV; always guessing the measured median gives 34%), too strong in 6 of 14, with the right sign in 10 of 11 changes over 0.1 eV. Lone atoms' binding, nearly all on metals, had a median error of 26% (0.53 eV; always guessing the measured median gives 15%), too strong in 21 of 26, with the right sign in 48 of 62 changes over 0.1 eV. Whether the flat cluster of six is the lower gave the observed wetting in 50 of 59 pairs, and wrongly said 'wets' in 9 and 'does not wet' in 0, while guessing that metals alone are wetted gets 50. No nitride, silica or passivated face was among these. The search can miss a form's lowest cluster, and the slab, its mesh or a sheet's cell can be too small. A search of twice the effort from another seed, on 25 random pairs whose surface mostly stays intact, ended over 0.1 eV lower for 8 of 129 structures and as much higher for 1 (by at most 1.2 eV, or 11% of that one's binding against free atoms). It found 6 forms that the first hadn't, and missed 3. With a denser mesh (and a metal one layer thicker) or a wider sheet, the binding per atom of 12 clusters of four against free atoms moved by at most 0.09 eV (2%). Heaped less flat moved by at most 0.11 eV (10% of its mean size), but for one case whose new search missed the lowest heap, by 2.0 eV."], "members": [{"member": "3 atoms", "r²SCAN+rVV10": 0.92, "RPBE": 0.53, "PBEsol": 0.88}, {"member": "4 atoms", "r²SCAN+rVV10": 1.72, "RPBE": 1.31, "PBEsol": 1.6}, {"member": "5 atoms", "note": "Its own record lists doubts.", "r²SCAN+rVV10": 0.82, "RPBE": 0.65, "PBEsol": 0.86}], "agreement": {"margin": 0.05, "all methods": {"on_each_member's_sign": {"agree": 3, "disagree": 0}, "on_each_pair's_order": {"agree": 2, "disagree": 1}}, "RPBE against r²SCAN+rVV10": {"on_each_member's_sign": {"agree": 3, "disagree": 0}, "on_each_pair's_order": {"agree": 2, "disagree": 1}, "mean_difference": -0.323, "mean_absolute_difference_as_percent_of_the_mean_size": 28.0, "mean_absolute_difference_in_changes_between_members_as_percent_of_their_mean_size": 26.7}, "PBEsol against r²SCAN+rVV10": {"on_each_member's_sign": {"agree": 3, "disagree": 0}, "on_each_pair's_order": {"agree": 2, "disagree": 0, "too_close_to_tell": 1}, "mean_difference": -0.04, "mean_absolute_difference_as_percent_of_the_mean_size": 5.8, "mean_absolute_difference_in_changes_between_members_as_percent_of_their_mean_size": 17.8}}}]}